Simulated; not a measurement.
{"formula": "Ba3SrBiO6", "space_group": "R-3", "property": "surface energy and band edges", "of": {"face": "(1 0 -1 1)", "terminations": ["BaO, with O at 0.37 Å beneath it as cut", "O, with BaSr at 0.17 Å beneath it as cut"]}, "method": {"name": "r²SCAN on a slab", "program": "dft"}, "notes": ["The cut breaks 18.2 Ba–O (2.57 to 3.12 Å), 3.6 Sr–O (2.50 Å) and 1.8 Bi–O (2.38 Å) bonds per nm², for the two new faces together.", "The slab's two sides differ, so its energy and stress are their means, and any pair of numbers is in the order of the terminations.", "The slab is bare and stoichiometric. A learned potential (PET-OMat) chose its cut.", "The values leave out spin–orbit coupling."], "caution": "Some of these results are doubtful; see the notes after them.", "structure": {"cell": {"a": 10.605, "c": 12.554}, "sites": [["Ba", "18f", 0.0043, 0.3608, 0.2489], ["Sr", "6c", 0, 0, 0.2524], ["Bi", "3a", 0, 0, 0], ["Bi", "3b", 0, 0, 0.5], ["O", "18f", 0.0183, 0.1858, 0.3837], ["O", "18f", 0.0273, 0.8525, 0.899]], "relaxed_in": "r²SCAN", "starting_structure": "a guess, made by putting other elements into another crystal's structure, and relaxing or resizing it with learned potentials", "slab": {"atoms": 66, "thickness_A": 22.2, "surface_cell": {"a": 7.42, "b": 7.42, "gamma": 91.3}}}, "values": {"mean_surface_energy_J_per_m2": null, "ionisation_energy_eV": null, "electron_affinity_eV": null}, "ground_state": {"method": "r²SCAN", "program": "dft", "energy_above_hull_meV_per_atom": 7, "magnetic_order": "none"}, "notes_on_the_results": {"notes": ["As cut, the slab has an electric field inside, from a polar cut or from charge that passes between its sides, and it wasn't relaxed. Another termination of this face needn't have one. Such a field tilts a slab's levels, and makes its energy depend on its thickness. So its figures are unreliable, and none is given as a value.", "The remaining notes are on the crystal's structure and ground state.", "At its size, the gap in r²SCAN is typically 20 to 40% too narrow, by our tests, and can be under half the real one."], "on_the_method": {"known_error": "None applies, since it gives no value."}}, "run_times": {"this_property": ["The learned potential PET-OMat, first guess at the structure, which DFT may not use (22 atoms): 7 s on 4 vCPUs (AMD EPYC).", "The learned potential PET-OMat, screening and relaxations of candidate slabs, 4 runs (at most 128 atoms): from 81 s (1 face) to 9.6 min (14 faces) on 16 vCPUs, summing to 16 min.", "r²SCAN relaxation in a fixed cell, 6 runs (cell with vacuum): from 46 s (66 atoms, 9 k-points, 8 steps) to 5.0 min (132 atoms, 6 k-points, 9 steps) on 16 vCPUs, summing to 13 min.", "r²SCAN single point, 22 runs: from 13 s (22 atoms, 84 k-points) to 6.9 min (66 atoms, 48 k-points, cell with vacuum) on 16 vCPUs, summing to 47 min.", "r²SCAN single point (22 atoms, 80 k-points): 62 s on 4 vCPUs (Intel Xeon).", "r²SCAN single point with band energies, 3 runs (bands at 17 k-points, cell with vacuum): from 98 s (66 atoms, 12 k-points) to 5.6 min (132 atoms, 8 k-points) on 16 vCPUs (Intel Xeon), summing to 9.5 min.", "r²SCAN single point with band energies (22 atoms, 54 k-points, bands at 1 k-point): 23 s on 4 vCPUs (Intel Xeon).", "HSE06 single point, 4 runs: from 54 s (22 atoms, 54 k-points) to 15 min (88 atoms, 6 k-points, cell with vacuum) on 16 vCPUs, summing to 23 min.", "Together these used 29 vCPU-hours.", "These runs were for 7 cuts of its faces together."]}}